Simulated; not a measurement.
{"property": "ideal shear strength", "host": "Co", "host_structure": "hcp", "load": "shear on (0 0 0 1) along [1 -1 0 0]", "hydrostatic_pressure_GPa": 8, "series": ["The ideal strength of hcp Co in shear on (0 0 0 1) along [1 -1 0 0], by pressure"], "definition": "The crystal's (0 0 0 1) planes, whose normal is z, are sheared evenly towards [1 -1 0 0], which is x, with its atoms and the other five stresses relaxed. The pressure, which is negative in tension, is applied first and kept. Strains are from that state, and stresses are beyond it. The ideal strength is the first peak of the true stress against the engineering strain, along a path that keeps the cell's periodicity and the symmetry that the load leaves. It is an upper bound for a crystal with no defects, and real ones usually fail far below it.", "method": "PBEsol, r²SCAN and RPBE each relaxed the crystal and followed its own path, in VASP 6.6.1 (a patched build), in a cell of 2 atoms with 17,496 k-points and Methfessel–Paxton smearing of 0.16 eV. All values are from plane waves to 600 eV and the PAW dataset Co_sv_GW. Stresses were corrected for the basis's Pulay stress. An optimiser of ours relaxed whatever the load's symmetry leaves free, until what was left should change the stress by about 1% or 0.02 GPa, though a point, even the peak, can be some 6% high where the crystal is about to give way. The highest point was then nudged, within that symmetry, and relaxed again more tightly. A fall of under 2% or 0.12 GPa isn't counted as a peak. The peak is the highest calculated point, so its strain can be off by half a step, and its stress can be about 2% low. The runs had collinear spin, from a ferromagnetic start. PBEsol's path was tested near its highest stress, and further back if it was unstable there. The test took the phonons by finite displacements (Phonopy), at the 8 wavevectors of a supercell of 16 atoms with 500 k-points, and long waves in every direction from the elastic constants under that stress. It misses instabilities at other wavevectors, and any that has healed by that strain. Wavevectors are in the conventional cell's reciprocal vectors. There is no spin–orbit coupling, zero-point motion or temperature.", "known_errors": "Values of this sort haven't been checked against measurements. In a sample of cases, a finer k-mesh with less smearing moved most peaks by under 1%, but several metals' by up to 7%. Where a curve pauses, the mesh can also decide whether that pause counts as the first peak, and so change the value severalfold. Single points in a second code, our DFT code, on the same structures gave most peak stresses within 2%, and all over 1 GPa within 6%. A metal's first slope is less certain than its peak. r²SCAN overstates ferromagnetic metals' moments, so PBEsol is the main method here.", "doubts": ["r²SCAN wrongly puts hcp Co 33 meV an atom above fcc, and in it the basal planes gain about 4 meV an atom by pairing up, even with no load. Where the load's symmetry allows, its path falls into that form, so an early peak of its own is probably the functional's fault."], "peak_stress_GPa": {"PBEsol": 8.86, "r2SCAN": 4.44, "RPBE": 6.52}, "agreement": "The methods span 4.42 GPa, or 67% of their mean size.", "strain_at_the_peak_percent": {"PBEsol": 9.6, "r2SCAN": 8.3, "RPBE": 8.6}, "how_the_path_ends": {"PBEsol, r2SCAN and RPBE": "The stress passes through a smooth peak."}, "earlier_instability": "In PBEsol no tested phonon or long wave is clearly unstable at a strain of 8.8%, where the stress is 99% of its highest.", "unstrained_crystal": {"space_group": "P6_3/mmc (194)", "conventional_cell_to_which_the_indices_refer": {"PBEsol": {"a_ang": 2.433, "c_ang": 3.929, "gamma": 120.0}, "r2SCAN": {"a_ang": 2.444, "c_ang": 3.969, "gamma": 120.0}, "RPBE": {"a_ang": 2.486, "c_ang": 4.019, "gamma": 120.0}}, "structure_PBEsol": {"cell_ang": [[2.107, 1.217, 0.0], [-2.107, 1.217, 0.0], [0.0, 0.0, 3.929]], "atoms_ang": ["Co -0.702 1.217 0.982", "Co 0.702 1.217 2.947"]}}, "path_PBEsol": {"columns": ["strain_percent", "stress_GPa", "enthalpy_meV_per_atom", "volume_change_percent", "strain_along_z_percent", "the_Co–Co_bond_that_stretches_most_ang", "moment_muB_per_cell"], "rows": ["0.0 | 0.0 | 0.0 | 0.0 | 0.0 | 2.415 | 3.1", "1.4 | 1.73 | 0.7 | 0.0 | 0.0 | 2.432 | 3.1", "3.5 | 4.25 | 4.7 | 0.0 | 0.1 | 2.46 | 3.1", "7.0 | 7.75 | 18.2 | 0.2 | 0.3 | 2.524 | 3.11", "8.8 | 8.74 | 27.4 | 0.3 | 0.5 | 2.569 | 3.12", "9.6 | 8.86 | 31.8 | 0.4 | 0.5 | 2.594 | 3.12", "10.5 | 8.7 | 37.2 | 0.5 | 0.6 | 2.628 | 3.13", "14.0 | 4.73 | 53.5 | 0.9 | 0.6 | 2.768 | 3.18"]}, "tests_of_stability_PBEsol": {"columns": ["strain_percent", "lowest_phonon", "stiffness_of_the_softest_long_wave_GPa"], "rows": ["8.8 | 1.81 THz at q = (0, 0, 0.5) | 38.7"]}, "path_r2SCAN_strain_percent_and_stress_GPa": "0.0 0.0; 1.4 1.5; 2.4 1.94; 3.5 2.6; 5.2 3.56; 6.1 3.93; 7.0 4.23; 7.9 4.4; 8.3 4.44; 8.8 4.4; 9.2 4.24", "path_RPBE_strain_percent_and_stress_GPa": "0.0 0.0; 1.4 1.45; 3.5 3.53; 5.2 5.06; 6.1 5.67; 7.0 6.16; 8.6 6.52; 9.5 6.41; 10.5 5.99", "at_the_highest_stress_PBEsol": {"space_group": "C2/m (12)", "stresses_xx_yy_zz_yz_xz_xy_GPa_tension_positive": [0.0, 0.0, 0.0, 0.0, 8.86, 0.0], "bonds_in_the_cell_with_their_lengths_unstrained_and_here_ang": ["1 Co–Co: 2.42 to 2.59", "2 Co–Co: 2.42 to 2.45", "2 Co–Co: 2.43 to 2.45", "4 Co–Co: 2.43 to 2.42", "2 Co–Co: 2.42 to 2.37", "1 Co–Co: 2.42 to 2.35"], "structure": {"cell_ang": [[2.088, 1.226, 0.0], [-2.088, 1.226, 0.0], [0.375, 0.0, 3.949]], "atoms_ang": ["Co -0.645 1.226 0.980", "Co 1.021 1.226 2.969"]}}, "run_times": ["PBEsol relaxation of the crystal, in VASP, 2 runs (2 atoms): 327 to 621 s each on 16 vCPUs (AMD EPYC).", "PBEsol relaxations along the path, in VASP, 7 runs (2 atoms): 1,613 to 4,059 s each on 16 vCPUs (AMD EPYC, Intel Xeon).", "PBEsol phonons and stiffness of the unstrained crystal, in VASP (36 atoms): 15,939 s on 32 vCPUs (Intel Xeon).", "PBEsol phonons and stiffness of the strained crystal, in VASP (16 atoms): 11,982 s on 32 vCPUs (AMD EPYC).", "r²SCAN relaxation of the crystal, in VASP (2 atoms): 664 s on 16 vCPUs (AMD EPYC).", "r²SCAN relaxations along the path, in VASP, 14 runs (2 atoms): 1,638 to 13,466 s each on 16 vCPUs (AMD EPYC, Intel Xeon).", "RPBE relaxation of the crystal, in VASP (2 atoms): 276 s on 16 vCPUs (Intel Xeon).", "RPBE relaxations along the path, in VASP, 9 runs (2 atoms): 1,265 to 5,369 s each on 16 vCPUs (AMD EPYC, Intel Xeon)."]}